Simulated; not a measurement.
{"formula": "Ba2Fe2Ge2N", "space_group": "C2/m", "property": "magnetic ordering temperature, exchange couplings and magnons", "method": {"name": "r²SCAN linear response, with a classical Monte Carlo", "program": "The DFT code and UppASD 6.0.2"}, "notes": ["The spins are turned slightly, with all the electrons free to relax, and the energy is mapped on E = −Σ J e·e over pairs of unit vectors, so a positive J favours parallel spins.", "The response is on a k-mesh of 405 points, with 152 empty bands and a smearing of 0.1 eV.", "The model leaves out anisotropy, which can hold a collinear order against a small gain.", "The Curie–Weiss temperature is much rougher than an ordering temperature, and can have the wrong sign where couplings compete.", "A coupling's neighbours are the number of such pairs that an atom of its first site has, on average.", "The remaining notes are on the crystal's structure and ground state.", "r²SCAN can give a metal moments that are too large, or that the real one lacks, and can choose the wrong order."], "caution": "Some of these results are doubtful; see the notes after them.", "structure": {"cell": {"a": 11.762, "b": 4.239, "c": 7.626, "beta": 124.5}, "sites": [["Ba", "4i", 0.4481, 0, 0.6988], ["Fe", "4i", 0.1741, 0, 0.0688], ["Ge", "4i", 0.202, 0, 0.7776], ["N", "2a", 0, 0, 0]], "relaxed_in": "r²SCAN", "starting_structure": "a guess, made by putting other elements into a structure that a learned potential had relaxed, and scaling its cell"}, "values": {"neel_temperature_K": null, "mean_field_temperature_K": null, "curie_weiss_temperature_K": -1680, "model_keeps_the_order": false, "magnon_bandwidth_meV": null, "mean_spins_with_what_they_induce_μB": {"Fe": 2.69}, "chief_couplings": [{"pair": "Fe–Fe", "distance_Å": 3.3, "neighbours": 2, "spins": "opposed", "J_meV": -52.5}, {"pair": "Fe–Fe", "distance_Å": 3.61, "neighbours": 1, "spins": "opposed", "J_meV": -227.5}, {"pair": "Fe–Fe", "distance_Å": 4.24, "neighbours": 2, "spins": "parallel", "J_meV": -24.1}, {"pair": "Fe–Fe", "distance_Å": 6.25, "neighbours": 4, "spins": "parallel", "J_meV": -11.2}, {"pair": "Fe–Fe", "distance_Å": 7.93, "neighbours": 2, "spins": "parallel", "J_meV": 7.3}, {"pair": "Fe–Fe", "distance_Å": 8.48, "neighbours": 2, "spins": "parallel", "J_meV": -7.2}]}, "ground_state": {"method": "r²SCAN", "program": "dft", "energy_above_hull_meV_per_atom": 7, "magnetic_order": "antiferromagnetic"}, "notes_on_the_results": {"notes": ["In this calculation it is a metal.", "All of one atom's couplings add up to: Fe +264 meV. In such a sum each counts as positive where it favours this order. The model fades them out between 7 and 14 Å, and each sum is of the faded ones, though the chief couplings are given whole. In the model, parallel spins lie 349 meV per spin above this order, with the structure held.", "Cooled in UppASD, the model ends in a spiral or canted state, 12 meV per spin below this order. That gain is 8.2% of the cooled state's energy. In that state the Fe–Fe pairs at 3.30 Å that are opposed in this order have a mean cosine of −0.71, and the Fe–Fe pairs at 4.24 Å that are parallel in this order have a mean cosine of 0.00.", "In a classical Monte Carlo (UppASD) the cooled state orders at 202 K, against 1110 K in mean field. Since that state isn't the collinear order that was calculated, neither of its temperatures is given as a value. Couplings from small turns may not hold so far from the calculated order, so they suggest only that turning some spins would lower it."]}, "run_times": {"this_property": ["r²SCAN single point (14 atoms, 60 k-points, spin-polarised, light settings): 19 s on 4 vCPUs (AMD EPYC).", "r²SCAN single point with exchange couplings (14 atoms, 405 k-points, spin-polarised): 44 min on 32 vCPUs (AMD EPYC).", "UppASD, classical Heisenberg Monte Carlo temperature scan with the model's ground state (4 spins and 286 couplings per cell, supercells of some thousands of spins): 64 s on 16 vCPUs (AMD EPYC).", "Together these used 24 vCPU-hours."]}}